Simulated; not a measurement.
{"material": "R-3m PdCoO₂(01-12) on P-4m2 AlInAs₂(100) [zincblende (110)]", "family": "metals on semiconductors and insulators", "design": {"substrate": "AlInAs2", "film": "PdCoO2", "fit": 1}, "method": "One abrupt interface between two stoichiometric slabs in vacuum, at 0 K, with the film strained to the substrate. Indices are on the axes of each space group's standard setting. Each crystal was relaxed beforehand in r²SCAN+rVV10 in VASP. The learned potential PET-MAD ranked its faces and endings, and with D3 chose the arrangement, and but for magnetic metals and some other magnets set the film's thinning and inner displacements and each slab's far face, which DFT holds as they are. r²SCAN+rVV10 in our DFT code (PAW, 480 eV, dipole correction) relaxed up to 6 Å on each side of the interface, and the same atoms of each slab alone, for up to three pairs of endings. The values are those of the pair with the highest work of separation less the cost of its two cuts, which is the potential's less what the bare slabs gain in DFT. Band edges are those of the unstrained bulk crystals in HSE06, plus any spin–orbit shift from r²SCAN in VASP, lined up by the atoms' potentials in each slab's middle, and followed to the interface along any field there.", "check_against_measurements": {"summary": "The barriers were compared with published measurements on 249 pairs, whatever face was measured and with a pair's two barriers related by its measured gap, and were 0.45 eV off for electrons and 0.53 for holes (root mean square), with the largest misses on wide gaps. Their differences between two substrates under one metal beat predicting none, though for electrons only narrowly without the gaps of over 5 eV, but those between two metals on one substrate didn't: they were 0.44 eV off against 0.38, though 70% of those measured at 0.2 eV or more had the right sign. The works were compared with those of 62 pairs, mostly from liquid drops on ceramics or glass and then raised by 28% (the median by which the solid metals' calculated surface energies exceed their liquids' measured surface tensions), and were 0.76 J/m² too high on average, most of all on nitrides, SiC and diamond, and their differences were worse than predicting none (1.04 against 0.54 J/m²). The dipole is unchecked. Where two metals' barriers were calculated to differ by 0.65 eV or more, the measured difference was typically a third of that, so a ranking of metals is the calculation's, and may not hold in real contacts. The 25 electron barriers that were calculated at 0.6 eV or less, with 1.5 eV or more for holes, were 0.5 eV too low on average. About a fifth of the library was added after this comparison: most of its magnets, ordered alloys and semimetals, every crystal of over 24 atoms, and those with Pr, Nd or a noble gas. Eleven electron barriers with those metals, seven of them Cr's, were then 0.77 eV off, or 0.43 without Cr on BN, which was 2.2 eV too low. Three more were stopped unfinished.", "properties": {"electron barrier": {"bar": "missed, with an error in a change of substrate of 0.63 eV, against a bar of 0.40 and 1.31 for predicting no change", "least_change_taken_as_resolved": "0.65 eV"}, "hole barrier": {"bar": "missed, with an error in a change of substrate of 0.80 eV, against a bar of 0.40 and 1.71 for predicting no change", "least_change_taken_as_resolved": "0.8 eV"}}, "failed": {"a barrier's change between two metals on one substrate": "an error of 0.44 eV, against a bar of 0.40 and 0.38 for predicting no change", "work of separation": "an error in a change of 1.04 J/m², against a bar of 0.45 and 0.54 for predicting no change"}}, "warnings": ["Under this face, AlInAs₂'s ordered cell has planes with unlike shares of In and Al, where a random alloy's are alike. So its bare levels and the values belong to this ordering and ending, and needn't be the alloy's.", "AlInAs₂ is a small ordered cell, which stands for a crystal whose mixed atoms are usually disordered. Its gap and band edges may differ from a random one's by a few tenths of an eV.", "Nothing tests how far the two crystals would react in time, or whether this interface could be grown. Other faces, endings or oxygen contents can give very different values."], "caution": "Some of these results are doubtful; see the notes after them.", "substrate": {"formula": "AlInAs2", "space_group": "P-4m2", "lattice_lengths_A": [4.14, 4.14, 5.898], "face": "(100)", "cells_in_the_ending": 1, "outer_planes_before_relaxing": "AlAs, InAs at 2.1 Å", "on_the_relaxed_bare_face": "each element's outermost atom lies at a depth of 0.0 Å for As, 0.8 Å for Al and 2.2 Å for In", "hse06_gap_eV": 1.4, "r2scan_rvv10_gap_without_spin_orbit_coupling_eV": 1.22, "spin_orbit_coupling_included": true, "bare_ionisation_energy_eV": 5.45, "bare_electron_affinity_eV": 4.05}, "film": {"formula": "PdCoO2", "space_group": "R-3m", "lattice_lengths_A": [2.817, 2.817, 17.74], "face": "(01-12)", "cells_in_the_ending": 1, "outer_planes_before_relaxing": "O, PdCo at 0.5 Å, O at 1.1 Å, O at 2.4 Å", "on_the_relaxed_bare_face": "each element's outermost atom lies at a depth of 0.0 Å for O, 0.6 Å for Co and 0.6 Å for Pd", "note": "The lattice lengths are the unstrained crystal's, and the bare levels the strained film's.", "bare_work_function_eV": 5.22}, "fit": "3 cells of PdCoO₂(01-12) on 2 of AlInAs₂(100), with [01-1-1] along [001], in 48.8 Å² and 108 atoms; the film is strained by −2.0% and −3.8% in the plane and +2.9% along its normal", "values": {"electron_barrier_eV": 0.57, "hole_barrier_eV": 0.83, "work_of_separation_J_per_m2": 1.84, "shortest_distance_across_A": 1.82, "interface_dipole_eV": 0.6}, "standard_errors": {}, "definitions": {"electron_barrier_eV": "The substrate's conduction edge less the Fermi level.", "hole_barrier_eV": "The Fermi level less the substrate's valence edge.", "work_of_separation_J_per_m2": "The energy to part the interface into two relaxed slabs, with the film still strained.", "shortest_distance_across_A": "The shortest distance between an atom of the substrate and one of the film.", "interface_dipole_eV": "How far joining raises the film's levels against the substrate's, from where a common vacuum level puts them."}, "search": ["the learned potential PET-MAD, with D3's dispersion, relaxed 32 placings of 2 pairs of endings, and has a work of separation of 1.94 J/m² for this one", "AlInAs₂ ends, before relaxing and in one cell of its face, in AlAs, InAs at 2.1 Å", "PdCoO₂ ends, before relaxing and in one cell of its face, in O, PdCo at 0.5 Å, O at 1.1 Å, O at 2.4 Å", "AlInAs₂'s indices are on its ordered cell's axes, and its (100) is the (110) face of its parent zincblende"], "other_endings": ["in the same DFT with AlInAs₂ ending in InAs, AlAs at 2.1 Å, which ranks 0.52 J/m² behind: electron barrier 0.80 eV, hole barrier 0.60 eV, dipole +0.51 eV and work of separation 1.32 J/m², with a bare ionisation energy of 5.31 eV for AlInAs₂ and O–In nearest across (its joined cell's furthest atom, of In, moved 0.45 Å)"], "bonding": "shortest distance across 1.82 Å (O–Al, the film's atom first); contacts within 1.17 times their covalent radii and 0.7 Å of both atoms' shortest: O–Al 6.1 per nm² at 1.82–1.85 Å, Pd–Al 6.1 per nm² at 2.49–2.53 Å, Co–As 4.1 per nm² at 2.52 Å, Pd–As 8.2 per nm² at 2.52–3.00 Å", "structure": {"cell_A": [[0.0, 5.898, 0.0], [-8.28, 0.0, 0.0], [0.0, 0.0, 50.4]], "symbols": "In As Al As In As Al As In As Al As In As Al As In As Al As In As Al As In As Al As In As Al As In As Al As In As Al As In As Al As In As Al As O Co Pd O O Co Pd O O Co Pd O O Co Pd O O Co Pd O O Co Pd O O Co Pd O O Co Pd O O Co Pd O O Co Pd O O Co Pd O O Co Pd O O Co Pd O O Co Pd O O Co Pd O", "substrate_atoms": 48, "positions_from_the_learned_potential_A": [[-4.14, 5.46, 8.19], [-2.07, 4.08, 7.54], [-2.07, 2.95, 9.72], [-4.14, 1.6, 9.78], [-4.14, 5.88, 11.88], [-2.07, 4.27, 11.84], [-2.07, 2.95, 13.93], [-4.14, 1.6, 13.93], [-4.14, 0.0, 16.0], [-2.07, 4.3, 16.0], [-2.07, 2.95, 18.07], [-4.14, 1.6, 18.07], [-4.14, 0.0, 20.14], [-2.07, 4.3, 20.14], [-2.07, 2.95, 22.2], [-4.14, 1.6, 22.2], [-4.14, 0.0, 24.27], [-2.07, 4.3, 24.27], [-2.07, 2.93, 26.3], [-4.15, 1.6, 26.36], [-4.19, 5.89, 28.41], [-2.07, 4.36, 28.27], [-2.08, 3.15, 30.35], [-3.86, 1.43, 30.59], [-0.0, 5.46, 8.19], [-6.21, 4.08, 7.54], [-6.21, 2.95, 9.72], [-8.28, 1.6, 9.78], [-8.28, 5.88, 11.88], [-6.21, 4.27, 11.84], [-6.21, 2.95, 13.93], [0.0, 1.6, 13.93], [0.0, 0.0, 16.0], [-6.21, 4.3, 16.0], [-6.21, 2.95, 18.07], [0.0, 1.6, 18.07], [0.0, 0.0, 20.14], [-6.21, 4.3, 20.14], [-6.21, 2.95, 22.2], [0.0, 1.6, 22.2], [0.0, 0.0, 24.27], [-6.21, 4.3, 24.27], [-6.21, 2.93, 26.33], [-8.27, 1.6, 26.36], [-8.23, 5.89, 28.41], [-6.21, 4.23, 28.44], [-6.21, 3.5, 30.78], [-0.3, 1.42, 30.59], [-4.84, 2.66, 42.86], [-3.46, 1.67, 42.22], [-4.83, 4.5, 42.18], [-4.84, 0.5, 41.66], [-3.46, 2.12, 40.43], [-4.84, 1.04, 39.83], [-3.46, 3.99, 39.81], [-3.46, 5.85, 39.21], [-4.84, 1.59, 38.01], [-3.46, 0.5, 37.41], [-4.84, 3.45, 37.41], [-4.84, 5.31, 36.79], [-3.45, 1.07, 35.6], [-4.82, 5.88, 34.98], [-3.47, 2.96, 35.03], [-3.46, 4.78, 34.32], [-4.82, 0.59, 33.21], [-3.47, 5.52, 32.37], [-4.83, 2.49, 32.61], [-4.92, 4.4, 31.72], [-7.6, 2.66, 42.86], [-6.22, 1.67, 42.22], [-7.59, 4.5, 42.18], [-7.6, 0.5, 41.66], [-6.22, 2.12, 40.43], [-7.6, 1.04, 39.83], [-6.22, 3.99, 39.81], [-6.22, 5.85, 39.21], [-7.6, 1.59, 38.01], [-6.22, 0.5, 37.41], [-7.6, 3.45, 37.41], [-7.6, 5.31, 36.79], [-6.22, 1.08, 35.6], [-7.61, 5.88, 34.98], [-6.22, 2.95, 34.98], [-6.22, 4.81, 34.35], [-7.61, 0.59, 33.21], [-6.22, 5.47, 32.57], [-7.6, 2.49, 32.61], [-7.51, 4.4, 31.72], [-2.08, 2.66, 42.86], [-0.7, 1.67, 42.22], [-2.07, 4.5, 42.18], [-2.08, 0.5, 41.66], [-0.7, 2.12, 40.43], [-2.08, 1.04, 39.83], [-0.7, 3.99, 39.81], [-0.7, 5.85, 39.21], [-2.08, 1.59, 38.01], [-0.7, 0.5, 37.41], [-2.08, 3.45, 37.41], [-2.08, 5.31, 36.78], [-0.7, 1.07, 35.6], [-2.08, 5.86, 34.95], [-0.68, 2.96, 35.03], [-0.69, 4.78, 34.32], [-2.08, 0.56, 33.16], [-0.68, 5.52, 32.37], [-2.08, 2.51, 32.74], [-2.08, 4.4, 31.69]], "relaxed_positions_A": [[-4.14, 5.46, 8.19], [-2.07, 4.08, 7.54], [-2.07, 2.95, 9.72], [-4.14, 1.6, 9.78], [-4.14, 5.88, 11.88], [-2.07, 4.27, 11.84], [-2.07, 2.95, 13.93], [-4.14, 1.6, 13.93], [-4.14, 0.0, 16.0], [-2.07, 4.3, 16.0], [-2.07, 2.95, 18.07], [-4.14, 1.6, 18.07], [-4.14, 0.0, 20.14], [-2.07, 4.3, 20.14], [-2.07, 2.95, 22.2], [-4.14, 1.6, 22.2], [-4.14, 0.0, 24.27], [-2.07, 4.3, 24.27], [-2.07, 2.91, 26.3], [-4.15, 1.59, 26.35], [-4.18, 5.9, 28.44], [-2.07, 4.35, 28.26], [-2.08, 3.18, 30.36], [-3.84, 1.42, 30.61], [-0.0, 5.46, 8.19], [-6.21, 4.08, 7.54], [-6.21, 2.95, 9.72], [-8.28, 1.6, 9.78], [-8.28, 5.88, 11.88], [-6.21, 4.27, 11.84], [-6.21, 2.95, 13.93], [0.0, 1.6, 13.93], [0.0, 0.0, 16.0], [-6.21, 4.3, 16.0], [-6.21, 2.95, 18.07], [0.0, 1.6, 18.07], [0.0, 0.0, 20.14], [-6.21, 4.3, 20.14], [-6.21, 2.95, 22.2], [0.0, 1.6, 22.2], [0.0, 0.0, 24.27], [-6.21, 4.3, 24.27], [-6.21, 2.93, 26.33], [-8.27, 1.59, 26.35], [-8.24, 5.9, 28.44], [-6.21, 4.23, 28.45], [-6.21, 3.5, 30.79], [-0.32, 1.42, 30.61], [-4.84, 2.68, 42.89], [-3.46, 1.69, 42.25], [-4.83, 4.52, 42.21], [-4.84, 0.53, 41.69], [-3.46, 2.15, 40.45], [-4.84, 1.06, 39.86], [-3.45, 4.01, 39.84], [-3.46, 5.87, 39.24], [-4.83, 1.62, 38.04], [-3.46, 0.53, 37.43], [-4.84, 3.47, 37.43], [-4.84, 5.33, 36.82], [-3.45, 1.09, 35.63], [-4.82, 5.9, 35.01], [-3.46, 2.98, 35.06], [-3.46, 4.81, 34.35], [-4.83, 0.62, 33.25], [-3.48, 5.57, 32.39], [-4.83, 2.52, 32.66], [-4.93, 4.42, 31.75], [-7.6, 2.68, 42.89], [-6.22, 1.69, 42.25], [-7.59, 4.52, 42.21], [-7.6, 0.53, 41.69], [-6.22, 2.15, 40.45], [-7.6, 1.06, 39.86], [-6.21, 4.01, 39.84], [-6.22, 5.87, 39.24], [-7.59, 1.62, 38.04], [-6.22, 0.53, 37.43], [-7.6, 3.47, 37.43], [-7.6, 5.33, 36.82], [-6.22, 1.1, 35.63], [-7.61, 5.9, 35.01], [-6.22, 2.98, 35.0], [-6.22, 4.83, 34.37], [-7.61, 0.62, 33.25], [-6.22, 5.5, 32.6], [-7.6, 2.52, 32.66], [-7.5, 4.42, 31.74], [-2.08, 2.68, 42.89], [-0.7, 1.69, 42.25], [-2.07, 4.52, 42.21], [-2.08, 0.53, 41.69], [-0.7, 2.15, 40.45], [-2.08, 1.06, 39.86], [-0.69, 4.01, 39.84], [-0.7, 5.87, 39.24], [-2.07, 1.62, 38.04], [-0.7, 0.53, 37.43], [-2.08, 3.47, 37.43], [-2.08, 5.33, 36.81], [-0.7, 1.09, 35.63], [-2.08, 5.89, 34.98], [-0.69, 2.98, 35.06], [-0.69, 4.81, 34.35], [-2.08, 0.6, 33.19], [-0.67, 5.57, 32.39], [-2.08, 2.54, 32.76], [-2.08, 4.42, 31.69]], "largest_force_eV_per_A": 0.015}, "notes_on_the_results": {"known_limit": "Against measurements of liquid metals on crystals with a gap, this method's works of separation did worse than predicting no change. They are those of ideal, clean faces, and can be many times the measured ones, above all on diamond, SiC and nitrides. "}, "run_times": ["structure search with the learned potential PET-MAD and D3 (108 atoms): 169 s on 16 vCPUs (AMD EPYC).", "r²SCAN+rVV10 potentials and edges of a bulk crystal in our DFT code (4 atoms): 4 s on 16 vCPUs (AMD EPYC).", "HSE06 band edges of a bulk crystal in our DFT code (4 atoms): 7 s on 16 vCPUs (AMD EPYC).", "r²SCAN+rVV10 relaxation of a slab in our DFT code, 5 runs (48 to 108 atoms): 37 to 432 s each on 16 vCPUs (AMD EPYC, Intel Xeon).", "r²SCAN+rVV10 single point of a slab in our DFT code, 5 runs (48 to 108 atoms): 41 to 300 s each on 16 vCPUs (AMD EPYC)."]}